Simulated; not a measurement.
{"formula": "YPtIn6", "space_group": "P4/mmm", "property": "Bader charges", "method": {"name": "r²SCAN, with Bader's analysis of the density", "program": "our DFT code", "known_error": "In our tests on over 100 crystals, our DFT code's and VASP's mean charges of an element differed by 0.01 e in the median, and by about 0.3 e at most, in perchlorates, where our DFT code's match a calculation with all the electrons."}, "notes": ["Sites are numbered by element in the order of the structure's list, and are given only where an element's atoms differ by 0.05 e or more.", "A Bader charge is not an oxidation state: in a salt it's usually smaller, and in an alloy it also counts how the atoms share the space.", "Our own script averages the atoms' charges, and gives any maximum of the density on a bond between two like atoms of a non-metal or metalloid to those atoms.", "Electrons between the atoms, as in an electride, count as an atom's unless the density has a maximum there.", "The values leave out spin–orbit coupling."], "values": {"mean_charges_e": {"Y": 1.59, "Pt": -1.3, "In": -0.05}, "charges_of_unlike_sites_e": {"In1": -0.78, "In2": 0.32}, "mean_basin_volumes_Å3": {"Y": 21.0, "Pt": 25.0, "In": 25.1}}, "structure": {"cell": {"a": 4.51, "c": 9.678}, "sites": [["Y", "1a", 0, 0, 0], ["Pt", "1b", 0, 0, 0.5], ["In", "2h", 0.5, 0.5, 0.1401], ["In", "4i", 0, 0.5, 0.3347]], "relaxed_in": "r²SCAN", "starting_structure": "a guess, made by putting other elements into a known structure and scaling its cell"}, "ground_state": {"method": "r²SCAN", "program": "our DFT code", "energy_above_hull_meV_per_atom": 148, "magnetic_order": "none"}, "run_times": {"this_property": ["Our DFT code, r²SCAN single point with Bader charges (8 atoms, 432 k-points): 21 s on 4 vCPUs (AMD EPYC)."]}}